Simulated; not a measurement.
{"series": "Competing phases: perovskite BaTiO₃ with 4 M for Ba in 8 formula units, with its cations in a quasi-random order, stress-free", "what_changes": "M", "about": "These values are gathered from the members' own records, and the series may have further members that aren't given here. A pair of members is compared in the methods that have both. The methods disagree on it if two put it in opposite orders, each by more than any stated margin, and it's otherwise too close to tell if one is within that margin. Signs are counted likewise. A percentage is null where the mean size is within the margin. Agreement between methods doesn't show that they're right.", "quantities": [{"quantity": "its energy over the compounds into which it could split, in meV per formula unit", "methods_and_checks": ["DFT in VASP at 0 K, in small ordered cells, from structures that the learned potential PET-MAD proposed. Each functional has its own relaxations, but for HSE06, which is on the r²SCAN+rVV10 structures. For such cells it has no check against measurements. A doped cell is one arrangement in one shape of cell, either of which can decide the sign of a change."], "members": [{"member": "Ca", "note": "As the cell repeats, its added Ca atoms form an endless network of sites under 4 Å apart. ", "r²SCAN+rVV10": 168.8, "PBEsol": 147.2, "LDA": 178.5, "HSE06": 132.6}, {"member": "Pb", "note": "As the cell repeats, its added Pb atoms form an endless network of sites under 4 Å apart.", "r²SCAN+rVV10": 13.6, "PBEsol": 10.3, "LDA": 7.5, "HSE06": 22.4}], "agreement": {"margin": 1.5, "all methods": {"on_each_member's_sign": {"agree": 2, "disagree": 0}, "on_each_pair's_order": {"agree": 1, "disagree": 0}}, "PBEsol against r²SCAN+rVV10": {"on_each_member's_sign": {"agree": 2, "disagree": 0}, "on_each_pair's_order": {"agree": 1, "disagree": 0}, "mean_difference": -12.5, "mean_absolute_difference_as_percent_of_the_mean_size": 13.7, "mean_absolute_difference_in_changes_between_members_as_percent_of_their_mean_size": 11.8}, "LDA against r²SCAN+rVV10": {"on_each_member's_sign": {"agree": 2, "disagree": 0}, "on_each_pair's_order": {"agree": 1, "disagree": 0}, "mean_difference": 1.8, "mean_absolute_difference_as_percent_of_the_mean_size": 8.7, "mean_absolute_difference_in_changes_between_members_as_percent_of_their_mean_size": 10.2}, "HSE06 against r²SCAN+rVV10": {"on_each_member's_sign": {"agree": 2, "disagree": 0}, "on_each_pair's_order": {"agree": 1, "disagree": 0}, "mean_difference": -13.7, "mean_absolute_difference_as_percent_of_the_mean_size": 24.7, "mean_absolute_difference_in_changes_between_members_as_percent_of_their_mean_size": 29.0}}}]}